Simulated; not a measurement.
{"series": "Wet etching by H₂F₃⁻, with 3 further water molecules: SiF₃ bound to N", "what_changes": "the group that leaves", "about": "These values are gathered from the members' own records, and the series may have further members that aren't given here. A pair of members is compared in the methods that have both. The methods disagree on it if two put it in opposite orders, each by more than any stated margin, and it's otherwise too close to tell if one is within that margin. Signs are counted likewise. A percentage is null where the mean size is within the margin. Agreement between methods doesn't show that they're right.", "quantities": [{"quantity": "the free-energy barrier at 25 °C, in kJ/mol, as the largest rise from the separate reactants, their complex or an intermediate", "methods_and_checks": ["Each cluster is a free molecule, whose name gives the bond that breaks after a dash, or as atoms 1 and 2 of its SMILES, and one step's rate isn't a film's etch rate. The functionals' values are def2-TZVPD single points by PySCF 2.15.1, in SMD water unless another continuum is named, on B3LYP-D4's structures, which a learned potential proposed, and with B3LYP-D4's vibrations. Any CCSD(T) is Psi4 1.11's DLPNO, with MP2's correction to the basis limit and ωB97M-V's solvation. The separate reactants are the cluster alone, and the etchant with its waters, each at 1 mol/L but for water, which is pure. Every method's barrier is along the path whose top is the lowest found by ωB97M-V, though it may start from a minimum beside that path, and every method's highest free energy is on that same path, which needn't be the lowest by the other methods. These calculations missed their check against measurements. ωB97M-V's barriers are 13 kJ/mol (17%) off on average for molecules in water, and order 49 of 53 clearly different pairs rightly, but its differences are about as far off as the measured ones are large. Against films' etch rates it's 27 kJ/mol (30%) off for Si, Ge and their compounds, and 44 (54%) too low for metals' oxides. It orders only 24 of 35 clear pairs of films rightly, and wrongly makes nitride faster than silica in dilute HF, and Ge slower than Si in H₂O₂."], "members": [{"member": "SiF₃–NHSiH₃", "note": "Associative.", "ωB97M-V": 38.1, "PBE0-D3(BJ)": 37.0, "r²SCAN-D4": 38.2, "LC-ωPBE-D3(BJ)": 43.0, "ωB97M-V in C-PCM": 36.9}, {"member": "SiF₃–N(SiH₃)₂", "note": "Associative. Its record lists a doubt.", "ωB97M-V": 26.2, "PBE0-D3(BJ)": 39.7, "r²SCAN-D4": 27.8, "LC-ωPBE-D3(BJ)": 36.6, "ωB97M-V in C-PCM": 33.9}], "agreement": {"margin": 4.0, "all methods": {"on_each_member's_sign": {"agree": 2, "disagree": 0}, "on_each_pair's_order": {"agree": 0, "disagree": 0, "too_close_to_tell": 1}}, "PBE0-D3(BJ) against ωB97M-V": {"on_each_member's_sign": {"agree": 2, "disagree": 0}, "on_each_pair's_order": {"agree": 0, "disagree": 0, "too_close_to_tell": 1}, "mean_difference": 6.2, "mean_absolute_difference_as_percent_of_the_mean_size": 22.7, "mean_absolute_difference_in_changes_between_members_as_percent_of_their_mean_size": 122.7}, "r²SCAN-D4 against ωB97M-V": {"on_each_member's_sign": {"agree": 2, "disagree": 0}, "on_each_pair's_order": {"agree": 1, "disagree": 0}, "mean_difference": 0.85, "mean_absolute_difference_as_percent_of_the_mean_size": 2.6, "mean_absolute_difference_in_changes_between_members_as_percent_of_their_mean_size": 12.6}, "LC-ωPBE-D3(BJ) against ωB97M-V": {"on_each_member's_sign": {"agree": 2, "disagree": 0}, "on_each_pair's_order": {"agree": 1, "disagree": 0}, "mean_difference": 7.65, "mean_absolute_difference_as_percent_of_the_mean_size": 23.8, "mean_absolute_difference_in_changes_between_members_as_percent_of_their_mean_size": 46.2}, "ωB97M-V in C-PCM against ωB97M-V": {"on_each_member's_sign": {"agree": 2, "disagree": 0}, "on_each_pair's_order": {"agree": 0, "disagree": 0, "too_close_to_tell": 1}, "mean_difference": 3.25, "mean_absolute_difference_as_percent_of_the_mean_size": 13.8, "mean_absolute_difference_in_changes_between_members_as_percent_of_their_mean_size": 74.8}}}, {"quantity": "the path's highest free energy above the separate reactants at 25 °C, in kJ/mol", "methods_and_checks": ["Each cluster is a free molecule, whose name gives the bond that breaks after a dash, or as atoms 1 and 2 of its SMILES, and one step's rate isn't a film's etch rate. The functionals' values are def2-TZVPD single points by PySCF 2.15.1, in SMD water unless another continuum is named, on B3LYP-D4's structures, which a learned potential proposed, and with B3LYP-D4's vibrations. Any CCSD(T) is Psi4 1.11's DLPNO, with MP2's correction to the basis limit and ωB97M-V's solvation. The separate reactants are the cluster alone, and the etchant with its waters, each at 1 mol/L but for water, which is pure. Every method's barrier is along the path whose top is the lowest found by ωB97M-V, though it may start from a minimum beside that path, and every method's highest free energy is on that same path, which needn't be the lowest by the other methods. These calculations missed their check against measurements. ωB97M-V's barriers are 13 kJ/mol (17%) off on average for molecules in water, and order 49 of 53 clearly different pairs rightly, but its differences are about as far off as the measured ones are large. Against films' etch rates it's 27 kJ/mol (30%) off for Si, Ge and their compounds, and 44 (54%) too low for metals' oxides. It orders only 24 of 35 clear pairs of films rightly, and wrongly makes nitride faster than silica in dilute HF, and Ge slower than Si in H₂O₂."], "members": [{"member": "SiF₃–NHSiH₃", "ωB97M-V": 27.8, "PBE0-D3(BJ)": 33.4, "r²SCAN-D4": 22.4, "LC-ωPBE-D3(BJ)": 33.3, "ωB97M-V in C-PCM": 36.9}, {"member": "SiF₃–N(SiH₃)₂", "ωB97M-V": 26.2, "PBE0-D3(BJ)": 39.7, "r²SCAN-D4": 27.8, "LC-ωPBE-D3(BJ)": 36.6, "ωB97M-V in C-PCM": 33.9}], "agreement": {"margin": 4.0, "all methods": {"on_each_member's_sign": {"agree": 2, "disagree": 0}, "on_each_pair's_order": {"agree": 0, "disagree": 0, "too_close_to_tell": 1}}, "PBE0-D3(BJ) against ωB97M-V": {"on_each_member's_sign": {"agree": 2, "disagree": 0}, "on_each_pair's_order": {"agree": 0, "disagree": 0, "too_close_to_tell": 1}, "mean_difference": 9.55, "mean_absolute_difference_as_percent_of_the_mean_size": 35.4, "mean_absolute_difference_in_changes_between_members_as_percent_of_their_mean_size": null}, "r²SCAN-D4 against ωB97M-V": {"on_each_member's_sign": {"agree": 2, "disagree": 0}, "on_each_pair's_order": {"agree": 0, "disagree": 0, "too_close_to_tell": 1}, "mean_difference": -1.9, "mean_absolute_difference_as_percent_of_the_mean_size": 13.0, "mean_absolute_difference_in_changes_between_members_as_percent_of_their_mean_size": null}, "LC-ωPBE-D3(BJ) against ωB97M-V": {"on_each_member's_sign": {"agree": 2, "disagree": 0}, "on_each_pair's_order": {"agree": 0, "disagree": 0, "too_close_to_tell": 1}, "mean_difference": 7.95, "mean_absolute_difference_as_percent_of_the_mean_size": 29.4, "mean_absolute_difference_in_changes_between_members_as_percent_of_their_mean_size": null}, "ωB97M-V in C-PCM against ωB97M-V": {"on_each_member's_sign": {"agree": 2, "disagree": 0}, "on_each_pair's_order": {"agree": 0, "disagree": 0, "too_close_to_tell": 1}, "mean_difference": 8.4, "mean_absolute_difference_as_percent_of_the_mean_size": 31.1, "mean_absolute_difference_in_changes_between_members_as_percent_of_their_mean_size": null}}}]}